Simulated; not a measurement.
{"material": "C2/c LuNbO₄(110) on Pnna BiTaO₄(100)", "family": "junctions of semiconductors and insulators", "design": {"substrate": "BiTaO4", "film": "LuNbO4", "fit": 1}, "method": "One abrupt interface between two stoichiometric slabs in vacuum, at 0 K, with the film strained to the substrate. Indices are on the axes of each space group's standard setting. Each crystal was relaxed beforehand in r²SCAN+rVV10 in VASP. The learned potential PET-MAD ranked its faces and endings, and with D3 chose the arrangement, and but for magnetic metals and some other magnets set the film's thinning and inner displacements and each slab's far face, which DFT holds as they are. r²SCAN+rVV10 in our DFT code (PAW, 480 eV, dipole correction) relaxed up to 6 Å on each side of the interface, and the same atoms of each slab alone, for up to three pairs of endings. The values are those of the pair with the highest work of separation less the cost of its two cuts, which is the potential's less what the bare slabs gain in DFT. Band edges are those of the unstrained bulk crystals in HSE06, plus any spin–orbit shift from r²SCAN in VASP, lined up by the atoms' potentials in each slab's middle, and followed to the interface along any field there.", "check_against_measurements": {"summary": "The valence offsets were compared with published measurements on 103 pairs, whatever face was measured, and the conduction offsets on 40, many of them derived from measured gaps. They were 0.91 and 0.93 eV off (root mean square). Half of the valence offsets were within 0.38 eV, but 19 missed by over 1 eV, and the worst by 3.9 eV. Sorted afterwards, those with a face that is said to be made neutral by a partly filled plane, or with a warning of a field, did no better than predicting no change, and those with a gap of over 6 eV were about 1.2 eV off. The work and the dipole are unchecked. About a fifth of the library was added after this comparison: most of its magnets, ordered alloys and semimetals, every crystal of over 24 atoms, and those with Pr, Nd or a noble gas.", "properties": {"valence offset": {"bar": "missed, with a mean error in a change of 0.92 eV, against a bar of 0.35 and 1.76 for predicting no change", "least_change_taken_as_resolved": "0.95 eV"}, "conduction offset": {"bar": "missed, with a mean error in a change of 0.70 eV, against a bar of 0.35 and 1.42 for predicting no change", "least_change_taken_as_resolved": "0.95 eV"}}}, "known_limit": "Where our DFT code holds a lanthanide's 4f shell in the core, it uses pslibrary's PAW files with an added f projector. That projector was set by agreement with VASP, so a repeat in VASP isn't wholly independent.", "warnings": ["The 4f electrons of Lu are held in the core, as for a trivalent atom, by pslibrary's PAW files with an added f projector that was set by agreement with VASP.", "Nothing tests how far the two crystals would react in time, or whether this interface could be grown. Other faces, endings or oxygen contents can give very different values."], "caution": "Some of these results are doubtful; see the notes after them.", "substrate": {"formula": "BiTaO4", "space_group": "Pnna", "lattice_lengths_A": [5.634, 11.756, 4.963], "face": "(100)", "cells_in_the_ending": 1, "outer_planes_before_relaxing": "TaO₂, O₂ at 0.3 Å, Bi₂ at 0.9 Å, TaO₂ at 1.5 Å", "on_the_relaxed_bare_face": "each element's outermost atom lies at a depth of 0.0 Å for O, 0.3 Å for Bi and 1.2 Å for Ta", "hse06_gap_eV": 4.21, "r2scan_rvv10_gap_without_spin_orbit_coupling_eV": 3.47, "spin_orbit_coupling_included": true, "bare_ionisation_energy_eV": 7.21, "bare_electron_affinity_eV": 3.0}, "film": {"formula": "LuNbO4", "space_group": "C2/c", "lattice_lengths_A": [6.954, 10.71, 5.019], "face": "(110)", "cells_in_the_ending": 1, "outer_planes_before_relaxing": "LuO, O₂ at 0.6 Å, Nb at 1.3 Å, O at 1.6 Å", "on_the_relaxed_bare_face": "each element's outermost atom lies at a depth of 0.0 Å for O, 0.5 Å for Lu and 1.3 Å for Nb", "note": "The lattice lengths are the unstrained crystal's, and the bare levels the strained film's.", "hse06_gap_eV": 5.2, "r2scan_rvv10_gap_without_spin_orbit_coupling_eV": 4.1, "spin_orbit_coupling_included": true, "bare_ionisation_energy_eV": 6.52, "bare_electron_affinity_eV": 1.32}, "fit": "2 cells of LuNbO₄(110) on 1 of BiTaO₄(100), with [001] along [001], in 58.3 Å² and 180 atoms; the film is strained by +0.4% and −2.5% in the plane and +1.2% along its normal", "values": {"valence_offset_eV": 0.03, "conduction_offset_eV": 1.02, "work_of_separation_J_per_m2": 1.42, "shortest_distance_across_A": 2.22, "interface_dipole_eV": -0.66, "alignment": "between types I and II, as the two valence edges are nearly level"}, "standard_errors": {}, "definitions": {"valence_offset_eV": "The film's valence edge less the substrate's.", "conduction_offset_eV": "The film's conduction edge less the substrate's.", "work_of_separation_J_per_m2": "The energy to part the interface into two relaxed slabs, with the film still strained.", "shortest_distance_across_A": "The shortest distance between an atom of the substrate and one of the film.", "interface_dipole_eV": "How far joining raises the film's levels against the substrate's, from where a common vacuum level puts them."}, "search": ["the learned potential PET-MAD, with D3's dispersion, relaxed 32 placings, and has a work of separation of 1.42 J/m² for this one", "BiTaO₄ ends, before relaxing and in one cell of its face, in TaO₂, O₂ at 0.3 Å, Bi₂ at 0.9 Å, TaO₂ at 1.5 Å", "LuNbO₄ ends, before relaxing and in one cell of its face, in LuO, O₂ at 0.6 Å, Nb at 1.3 Å, O at 1.6 Å"], "other_endings": [], "bonding": "shortest distance across 2.22 Å (Lu–O, the film's atom first); contacts within 1.17 times their covalent radii and 0.7 Å of both atoms' shortest: Lu–O 6.9 per nm² at 2.22–2.47 Å, O–Bi 3.4 per nm² at 2.31–2.47 Å", "structure": {"cell_A": [[4.963, 0.0, 0.0], [0.0, 11.756, 0.0], [0.0, 0.0, 51.84]], "symbols": "O O Ta O O Bi Bi O O Ta O O O O Ta O O Bi Bi O O Ta O O O O Ta O O Bi Bi O O Ta O O O O Ta O O Bi Bi O O Ta O O O O Ta O O Bi Bi O O Ta O O O O Ta O O Bi Bi O O Ta O O O O Ta O O Bi Bi O O Ta O O O Lu O O Nb O O Nb O O Lu O O Lu O O Nb O O Nb O O Lu O O Lu O O Nb O O Nb O O Lu O O Lu O O Nb O O Nb O O Lu O O Lu O O Nb O O Nb O O Lu O O Lu O O Nb O O Nb O O Lu O O Lu O O Nb O O Nb O O Lu O O Lu O O Nb O O Nb O O Lu O", "substrate_atoms": 84, "positions_from_the_learned_potential_A": [[4.55, 1.93, 6.97], [3.05, 4.44, 6.7], [3.67, 3.33, 7.93], [4.88, 7.75, 7.54], [2.48, 9.23, 7.14], [0.82, 0.43, 7.76], [1.3, 6.19, 7.51], [0.25, 4.28, 8.67], [2.23, 2.09, 8.5], [3.59, 8.85, 8.45], [4.4, 10.72, 8.71], [2.64, 7.0, 8.92], [0.16, 1.38, 9.66], [2.69, 4.28, 9.6], [1.31, 2.99, 10.15], [4.8, 8.19, 10.22], [2.45, 9.46, 10.06], [3.79, 11.65, 10.68], [3.65, 6.03, 10.65], [0.05, 3.65, 11.36], [2.46, 2.19, 11.37], [1.2, 8.8, 11.33], [0.46, 10.65, 11.59], [2.0, 6.99, 11.61], [4.52, 1.14, 12.61], [2.92, 4.73, 12.61], [3.72, 2.94, 12.89], [0.04, 8.17, 12.92], [2.45, 9.46, 12.92], [1.12, 0.0, 13.53], [1.36, 5.88, 13.53], [0.04, 3.58, 14.15], [2.45, 2.29, 14.15], [3.72, 8.82, 14.17], [4.52, 10.61, 14.45], [2.92, 7.02, 14.45], [0.44, 1.14, 15.43], [2.04, 4.73, 15.43], [1.24, 2.94, 15.7], [4.93, 8.17, 15.73], [2.52, 9.46, 15.73], [3.84, 0.0, 16.35], [3.6, 5.88, 16.35], [4.93, 3.58, 16.96], [2.52, 2.29, 16.96], [1.24, 8.82, 16.99], [0.44, 10.61, 17.26], [2.04, 7.02, 17.26], [4.52, 1.14, 18.25], [2.92, 4.73, 18.25], [3.72, 2.94, 18.52], [0.04, 8.17, 18.55], [2.45, 9.46, 18.55], [1.12, 0.0, 19.16], [1.36, 5.88, 19.16], [0.04, 3.58, 19.78], [2.45, 2.29, 19.78], [3.72, 8.82, 19.81], [4.52, 10.61, 20.08], [2.92, 7.02, 20.08], [0.45, 1.11, 21.14], [2.01, 4.76, 21.14], [1.26, 2.94, 21.31], [0.1, 8.1, 21.23], [2.49, 9.57, 21.33], [3.78, 11.75, 22.01], [3.71, 5.78, 22.07], [4.96, 3.51, 22.62], [2.52, 2.28, 22.6], [1.26, 8.75, 22.53], [0.16, 10.33, 23.06], [2.68, 7.47, 23.01], [4.26, 0.94, 24.07], [3.03, 4.77, 23.89], [3.75, 2.89, 24.1], [0.19, 7.52, 23.8], [2.36, 9.73, 24.18], [0.8, 11.26, 25.05], [1.65, 4.9, 25.77], [0.1, 3.32, 25.41], [2.59, 2.9, 25.62], [3.66, 8.35, 24.64], [4.83, 9.46, 25.66], [2.76, 7.44, 25.91], [1.82, 9.65, 45.14], [2.94, 2.15, 44.59], [3.87, 0.16, 44.49], [1.43, 0.64, 44.17], [2.7, 10.57, 43.82], [1.58, 3.39, 43.48], [4.0, 2.23, 42.82], [0.25, 0.78, 42.69], [1.57, 10.73, 42.23], [4.06, 11.32, 41.8], [2.57, 3.4, 41.39], [1.37, 1.49, 41.39], [3.71, 1.86, 40.2], [2.52, 11.73, 40.2], [1.05, 3.77, 39.76], [1.04, 10.23, 39.45], [4.89, 2.48, 38.93], [1.17, 1.13, 38.64], [3.59, 0.04, 38.22], [4.85, 10.46, 37.93], [3.74, 2.7, 37.4], [1.25, 3.29, 37.1], [2.28, 1.2, 36.68], [1.06, 11.07, 36.63], [3.44, 11.42, 35.53], [4.7, 3.65, 35.48], [0.78, 1.56, 35.06], [3.24, 2.15, 34.75], [4.61, 0.28, 34.23], [0.89, 10.68, 33.94], [0.83, 3.71, 33.52], [2.09, 2.37, 33.23], [3.46, 0.49, 32.7], [0.96, 1.08, 32.42], [1.99, 10.76, 31.96], [3.25, 2.99, 31.94], [0.65, 3.36, 30.8], [4.44, 1.46, 30.74], [0.51, 11.18, 30.31], [2.99, 11.74, 30.04], [4.25, 9.92, 29.51], [3.02, 2.61, 29.26], [0.53, 1.57, 28.66], [1.85, 0.2, 28.47], [3.04, 10.02, 28.1], [0.68, 10.73, 27.64], [4.08, 2.69, 27.32], [2.92, 0.79, 27.13], [4.3, 3.78, 45.14], [0.46, 8.03, 44.59], [1.39, 6.03, 44.49], [3.91, 6.52, 44.17], [0.22, 4.7, 43.82], [4.06, 9.27, 43.48], [1.51, 8.11, 42.82], [2.74, 6.66, 42.69], [4.05, 4.85, 42.23], [1.58, 5.44, 41.8], [0.09, 9.28, 41.39], [3.85, 7.37, 41.39], [1.23, 7.74, 40.2], [0.04, 5.85, 40.2], [3.54, 9.65, 39.76], [3.52, 4.35, 39.45], [2.41, 8.36, 38.93], [3.65, 7.01, 38.64], [1.11, 5.92, 38.22], [2.37, 4.58, 37.93], [1.26, 8.58, 37.4], [3.73, 9.17, 37.1], [4.76, 7.08, 36.68], [3.54, 5.19, 36.63], [0.96, 5.54, 35.53], [2.22, 9.53, 35.48], [3.26, 7.44, 35.06], [0.76, 8.02, 34.75], [2.13, 6.15, 34.23], [3.37, 4.8, 33.94], [3.31, 9.59, 33.52], [4.58, 8.25, 33.23], [0.98, 6.37, 32.7], [3.44, 6.95, 32.41], [4.45, 4.88, 31.96], [0.77, 8.88, 31.94], [3.15, 9.21, 30.83], [1.91, 7.34, 30.76], [2.91, 5.25, 30.31], [0.41, 5.88, 30.0], [1.77, 3.98, 29.48], [0.49, 8.49, 29.26], [2.89, 7.35, 28.72], [4.24, 6.09, 28.45], [0.6, 4.24, 27.99], [3.09, 4.75, 27.6], [1.52, 8.61, 27.37], [0.28, 6.79, 27.1]], "relaxed_positions_A": [[4.55, 1.93, 6.97], [3.05, 4.44, 6.7], [3.67, 3.33, 7.93], [4.88, 7.75, 7.54], [2.48, 9.23, 7.14], [0.82, 0.43, 7.76], [1.3, 6.19, 7.51], [0.25, 4.28, 8.67], [2.23, 2.09, 8.5], [3.59, 8.85, 8.45], [4.4, 10.72, 8.71], [2.64, 7.0, 8.92], [0.16, 1.38, 9.66], [2.69, 4.28, 9.6], [1.31, 2.99, 10.15], [4.8, 8.19, 10.22], [2.45, 9.46, 10.06], [3.79, 11.65, 10.68], [3.65, 6.03, 10.65], [0.05, 3.65, 11.36], [2.46, 2.19, 11.37], [1.2, 8.8, 11.33], [0.46, 10.65, 11.59], [2.0, 6.99, 11.61], [4.52, 1.14, 12.61], [2.92, 4.73, 12.61], [3.72, 2.94, 12.89], [0.04, 8.17, 12.92], [2.45, 9.46, 12.92], [1.12, 0.0, 13.53], [1.36, 5.88, 13.53], [0.04, 3.58, 14.15], [2.45, 2.29, 14.15], [3.72, 8.82, 14.17], [4.52, 10.61, 14.45], [2.92, 7.02, 14.45], [0.44, 1.14, 15.43], [2.04, 4.73, 15.43], [1.24, 2.94, 15.7], [4.93, 8.17, 15.73], [2.52, 9.46, 15.73], [3.84, 0.0, 16.35], [3.6, 5.88, 16.35], [4.93, 3.58, 16.96], [2.52, 2.29, 16.96], [1.24, 8.82, 16.99], [0.44, 10.61, 17.26], [2.04, 7.02, 17.26], [4.52, 1.14, 18.25], [2.92, 4.73, 18.25], [3.72, 2.94, 18.52], [0.04, 8.17, 18.55], [2.45, 9.46, 18.55], [1.12, 0.0, 19.16], [1.36, 5.88, 19.16], [0.04, 3.58, 19.78], [2.45, 2.29, 19.78], [3.72, 8.82, 19.81], [4.52, 10.61, 20.08], [2.92, 7.02, 20.08], [0.46, 1.1, 21.14], [2.01, 4.76, 21.14], [1.26, 2.94, 21.32], [0.11, 8.11, 21.22], [2.5, 9.56, 21.33], [3.78, 11.76, 22.02], [3.72, 5.77, 22.08], [4.96, 3.5, 22.62], [2.53, 2.29, 22.59], [1.26, 8.74, 22.53], [0.17, 10.32, 23.05], [2.67, 7.46, 23.01], [4.25, 0.93, 24.06], [3.05, 4.77, 23.89], [3.74, 2.89, 24.12], [0.2, 7.5, 23.79], [2.4, 9.74, 24.17], [0.8, 11.26, 25.06], [1.62, 4.91, 25.81], [0.11, 3.29, 25.43], [2.59, 2.91, 25.64], [3.66, 8.34, 24.63], [4.87, 9.42, 25.65], [2.74, 7.45, 25.92], [1.77, 9.67, 45.07], [2.9, 2.17, 44.51], [3.82, 0.17, 44.41], [1.39, 0.65, 44.1], [2.66, 10.59, 43.75], [1.54, 3.4, 43.41], [3.95, 2.24, 42.75], [0.21, 0.79, 42.62], [1.52, 10.74, 42.16], [4.01, 11.33, 41.73], [2.52, 3.41, 41.31], [1.33, 1.51, 41.32], [3.67, 1.87, 40.12], [2.48, 11.74, 40.12], [1.01, 3.79, 39.69], [1.0, 10.25, 39.38], [4.84, 2.5, 38.85], [1.13, 1.15, 38.56], [3.55, 0.05, 38.14], [4.81, 10.47, 37.86], [3.7, 2.71, 37.33], [1.2, 3.3, 37.03], [2.24, 1.21, 36.61], [1.01, 11.08, 36.55], [3.4, 11.43, 35.46], [4.66, 3.67, 35.4], [0.73, 1.58, 34.99], [3.2, 2.16, 34.68], [4.57, 0.29, 34.16], [0.85, 10.69, 33.87], [0.79, 3.72, 33.45], [2.05, 2.39, 33.16], [3.42, 0.5, 32.63], [0.93, 1.09, 32.34], [1.95, 10.77, 31.91], [3.22, 3.0, 31.87], [0.6, 3.37, 30.76], [4.4, 1.47, 30.7], [0.47, 11.19, 30.27], [2.95, 11.75, 30.02], [4.22, 9.91, 29.5], [3.0, 2.61, 29.22], [0.51, 1.58, 28.63], [1.85, 0.22, 28.44], [3.04, 10.02, 28.06], [0.69, 10.74, 27.58], [4.07, 2.71, 27.32], [2.94, 0.82, 27.12], [4.26, 3.79, 45.07], [0.42, 8.04, 44.51], [1.34, 6.05, 44.41], [3.87, 6.53, 44.1], [0.17, 4.71, 43.75], [4.02, 9.28, 43.41], [1.47, 8.12, 42.75], [2.69, 6.67, 42.62], [4.0, 4.86, 42.16], [1.53, 5.46, 41.73], [0.04, 9.29, 41.31], [3.81, 7.38, 41.32], [1.19, 7.75, 40.12], [-0.0, 5.86, 40.12], [3.49, 9.66, 39.69], [3.48, 4.37, 39.38], [2.36, 8.37, 38.85], [3.61, 7.02, 38.56], [1.06, 5.93, 38.14], [2.33, 4.59, 37.86], [1.22, 8.59, 37.33], [3.68, 9.18, 37.03], [4.72, 7.09, 36.61], [3.49, 5.2, 36.55], [0.92, 5.55, 35.46], [2.17, 9.54, 35.4], [3.21, 7.46, 34.99], [0.72, 8.04, 34.68], [2.09, 6.17, 34.16], [3.33, 4.82, 33.87], [3.27, 9.6, 33.45], [4.53, 8.26, 33.16], [0.94, 6.38, 32.63], [3.41, 6.96, 32.34], [4.41, 4.89, 31.92], [0.72, 8.89, 31.86], [3.1, 9.22, 30.79], [1.87, 7.35, 30.72], [2.87, 5.27, 30.3], [0.37, 5.9, 29.98], [1.76, 3.98, 29.46], [0.45, 8.47, 29.2], [2.85, 7.37, 28.7], [4.22, 6.13, 28.43], [0.6, 4.26, 27.95], [3.1, 4.76, 27.58], [1.51, 8.61, 27.36], [0.28, 6.8, 27.07]], "largest_force_eV_per_A": 0.029}, "notes_on_the_results": {"warnings": ["The joined cell has rearranged, moving an atom of Bi in BiTaO₄ by 1.4 Å, and another search could end elsewhere.", "Alone, the slab of BiTaO₄ has rearranged, moving an atom of Bi by 1.5 Å, much as in the joined cell. Its bare levels are that slab's, and the work is measured against it."]}, "run_times": ["structure search with the learned potential PET-MAD and D3 (180 atoms): 896 s on 16 vCPUs (AMD EPYC).", "r²SCAN+rVV10 potentials and edges of a bulk crystal in our DFT code (24 atoms): 6 s on 16 vCPUs (AMD EPYC).", "HSE06 band edges of a bulk crystal in our DFT code (24 atoms): 16 s on 60 vCPUs (AMD EPYC).", "r²SCAN+rVV10 potentials and edges of a bulk crystal in our DFT code (12 atoms): 8 s on 16 vCPUs (AMD EPYC).", "HSE06 band edges of a bulk crystal in our DFT code (12 atoms): 42 s on 16 vCPUs (AMD EPYC).", "r²SCAN+rVV10 relaxation of a slab in our DFT code, 2 runs (96 to 180 atoms): 509 to 4,193 s each on 16 vCPUs (Intel Xeon).", "r²SCAN+rVV10 single point of a slab in our DFT code, 2 runs (96 to 180 atoms): 207 to 997 s each on 16 vCPUs (Intel Xeon).", "r²SCAN+rVV10 relaxation of a slab in our DFT code (84 atoms): 101 s on 16 vCPUs (Intel Xeon).", "r²SCAN+rVV10 single point of a slab in our DFT code (84 atoms): 41 s on 16 vCPUs (Intel Xeon)."]}